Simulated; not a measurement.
{"property": "local vibrational modes of a defect", "host": "zinc-blende InP", "formula": "InP", "defect": "Mg on a site of In paired with N on a site of P", "symbol": "Mg_In–N_P", "charge": "-1", "space_group_of_the_host": "F-43m", "series": ["Local modes of N on a site of P paired with another defect, in zinc-blende InP", "Local modes of Mg_In–N_P in zinc-blende InP, by charge", "Local modes of Mg_In–N_P(-1) across hosts"], "method": "Every value is calculated by DFT, and not measured, in the plane-wave PAW program VASP 6.6.1, and is in the meta-GGA r²SCAN unless it's under another method's name. The cell has 64 sites, on the lattice of r²SCAN in our DFT code, with a shifted 2×2×2 k-mesh, a cutoff of 500 eV and the PAW files In_d, Mg, N_GW_new and P_GW. Its charge has a uniform background, and its forces no correction for that. Each run began with a rough one in PBEsol, from neutral atoms, whose mismatch in charge can set off a BRMIX warning there. The form and spin that it starts from were the lowest at this charge in HSE06, in a search of many sites, shapes and spins in our DFT code, on an earlier build, in which this charge is stable for some Fermi levels. That leaves out states whose carrier spreads into the host's bands. Such a search misses a lower form in about 4% of cases. r²SCAN relaxed that start, and moved each light atom (N#2 and Mg#1) by ±0.02 Å along three axes. The other force constants began as the perfect supercell's in r²SCAN, with guessed springs for new bonds. Those that a local mode needs were then calculated, by further moves along it, until at least 95% of it lay along calculated moves. That analysis is by our own code. To compare methods, r²SCAN, the screened hybrid HSE06 and the GGAs PBEsol and RPBE were each set to relax the defect in a cell of 64 sites with one k-point, and to move it there along the highest of those modes, up to three (only the highest of a degenerate set), allowing for a small change in their shape. All keep that one lattice. Each method's own would change its values. There is no dispersion term, spin–orbit coupling, temperature or zero-point expansion of the lattice.", "lab_check": "For modes of heavier atoms, r²SCAN passed a check against 45 measured lines in semiconductors, with none in an oxide. It found no mode for one. Its harmonic values of the rest were 2.0% off on average and 9% at worst, and its changes between defects in one host were 8% off, with the right sign in 269 of the 270 that were over 3%. HSE06 was about 2% off, and PBEsol and RPBE 3 to 4% too low. Over both H and heavier atoms, 45 isotope shifts were 4.6% off. Most of the measured lines were read in abstracts, reviews and tables, and no mode in a gap of the host's bands was among them.", "known_error": "No larger cell was tried in this host. In silicon, a cell of this size with this k-mesh mostly gave wavenumbers up to 3% lower than one of 216 sites, and another structure for H beside Pt or Ag. Harder PAW files at 950 eV changed 115 defects' modes by 0.5% on average and 7% at most. Moving every atom changed three defects' by at most 0.2%. A mode near a band's edge can count as local in one cell and not in another, and one can be missed if it's weakly localised, above all in a gap, or if it lies mostly on a displaced neighbour. Under 1,000 cm⁻¹ HSE06's values, which come from its forces, are now and then rough. ", "definitions": "A local mode here lies outside the perfect crystal's phonon bands (over 1% above their top, or in a gap and 2.5% clear of them), and has at least 30% of its kinetic energy on the light atoms and their neighbours. The defect's other atoms may have modes of their own, which are given apart, and only where they were calculated and lie over 2% above the bands. The point group is that of the atoms within about 3 Å of the defect, to 0.05 Å. Modes that it makes degenerate are given as one, at their mean, since the cell's shape and its k-points can split them, and can lower the point group too. Wavenumbers are harmonic unless they're called anharmonic, and are for each element's commonest isotope. Whether a mode shows in infrared absorption or Raman scattering isn't calculated. A light atom's force constants and own wavenumbers are with every other atom held, along its three principal axes, and aren't lines of a spectrum. Its quartiles are those of the wavenumbers among which its kinetic energy along that axis is shared once all atoms move. Inside the host's bands these are rough, since they rest mostly on the perfect crystal's force constants, and are no sharp lines. A small v is a vacancy.", "structure_in_r²SCAN": {"shape": "One Mg lies 0.45 Å from a 4-fold site of In, with 1 N at 2.14 Å and 3 P at 2.60 Å. One N lies on a 4-fold site of P, with 1 Mg at 2.14 Å and 3 In at 2.23 Å. Those two atoms are 2.14 Å apart.", "point_group": "C3v", "atoms_Å": {"Mg#1": "0.000 0.000 0.000", "N#2": "-1.234 -1.233 1.233", "In#3": "-2.518 -2.516 -0.063", "In#4": "-2.517 0.064 2.515", "In#5": "0.064 -2.516 2.516", "P#6": "1.641 1.641 1.172", "P#7": "-1.172 1.641 -1.641", "P#8": "1.641 -1.172 -1.641", "In#9": "0.291 -2.671 -3.178", "In#10": "-2.671 0.290 -3.178"}, "largest_force_left_eV/Å": 0.009}, "electrons_in_r²SCAN": {"net_spin_μB": 0, "least_gap_within_one_spin_at_the_k_point_eV": 1.67, "energies_of_other_net_spins_above_it_unrelaxed_with_64_sites_and_one_k_point_eV": {"2 μB": 1.74}}, "top_of_the_host's_phonon_bands_in_r²SCAN": "341 cm⁻¹, from the force constants of a perfect cell of 216 sites. Those lack the long-range field of the longest longitudinal optical waves, which may lie higher, or in a gap. Without that field a gap among the optical bands can also close, and a mode in it then isn't listed.", "local_modes": [{"r²SCAN_wavenumber_cm⁻¹": 456, "degeneracy": 1, "lies": "34% above the host's phonon bands", "motion": "It mainly stretches Mg#1–N#2.", "shares_of_its_kinetic_energy": {"N#2": 0.83, "Mg#1": 0.15}, "moves_for_a_longest_of_1": {"Mg#1": "0.19 0.19 -0.18", "N#2": "-0.60 -0.59 0.54"}, "changes_of_bonds_with_those_moves": {"Mg#1–N#2": 1.32, "N#2–In#3": -0.39, "N#2–In#4": -0.33, "N#2–In#5": -0.32, "Mg#1–P#7": -0.16, "Mg#1–P#6": -0.16, "Mg#1–P#8": -0.16}, "direction_of_N#2's_move": "2° from a ⟨111⟩ direction", "isotopes_in_r²SCAN": [{"change": "¹⁵N in place of ¹⁴N at N#2", "wavenumber_cm⁻¹": 443, "shift_cm⁻¹": -12.6}, {"change": "²⁶Mg in place of ²⁴Mg at Mg#1", "wavenumber_cm⁻¹": 453, "shift_cm⁻¹": -2.5}], "by_method_with_64_sites_and_one_k_point_cm⁻¹": {"r²SCAN": 460, "HSE06": 454, "PBEsol": 444, "RPBE": 464}, "methods'_range_as_%_of_their_mean": 4.5}, {"r²SCAN_wavenumber_cm⁻¹": 453, "degeneracy": 2, "split_in_this_cell_into_cm⁻¹": [453, 453], "lies": "33% above the host's phonon bands", "shares_of_its_kinetic_energy": {"N#2": 0.94}, "isotopes_in_r²SCAN": [{"change": "¹⁵N in place of ¹⁴N at N#2", "wavenumber_cm⁻¹": 438, "shift_cm⁻¹": -14.3}], "by_method_with_64_sites_and_one_k_point_cm⁻¹": {"r²SCAN": 454, "HSE06": 464, "PBEsol": 449, "RPBE": 439}, "methods'_range_as_%_of_their_mean": 5.6}, {"r²SCAN_wavenumber_cm⁻¹": 231, "degeneracy": 1, "lies": "in the gap between the host's phonon bands, from 179 to 295 cm⁻¹", "shares_of_its_kinetic_energy": {"Mg#1": 0.42, "P#8": 0.09, "P#6": 0.09, "P#7": 0.06, "N#2": 0.05, "In#4": 0.05, "In#3": 0.04, "In#5": 0.04}, "moves_for_a_longest_of_1": {"Mg#1": "0.65 0.52 -0.55", "N#2": "0.27 0.26 -0.26", "In#3": "-0.10 -0.10 -0.05", "In#4": "-0.10 0.05 0.10", "In#5": "0.05 -0.10 0.09", "P#6": "0.26 0.27 0.15", "P#7": "-0.11 0.23 -0.23", "P#8": "0.27 -0.15 -0.28", "In#9": "0.03 0.03 0.05"}, "changes_of_bonds_with_those_moves": {"Mg#1–N#2": 0.54, "N#2–In#3": 0.3, "N#2–In#4": 0.3, "N#2–In#5": 0.28, "Mg#1–P#8": -0.11}, "direction_of_Mg#1's_move": "5° from a ⟨111⟩ direction", "isotopes_in_r²SCAN": [{"change": "¹⁵N in place of ¹⁴N at N#2", "wavenumber_cm⁻¹": 230, "shift_cm⁻¹": -0.4}, {"change": "²⁶Mg in place of ²⁴Mg at Mg#1", "wavenumber_cm⁻¹": 227, "shift_cm⁻¹": -4.0}], "by_method_with_64_sites_and_one_k_point_cm⁻¹": {"r²SCAN": 224, "HSE06": 227, "PBEsol": 213, "RPBE": 221}, "methods'_range_as_%_of_their_mean": 6.2}, {"r²SCAN_wavenumber_cm⁻¹": 209, "degeneracy": 2, "split_in_this_cell_into_cm⁻¹": [209, 208], "lies": "in the gap between the host's phonon bands, from 179 to 295 cm⁻¹", "shares_of_its_kinetic_energy": {"Mg#1": 0.45, "P#7": 0.07, "P#6": 0.06, "P#8": 0.06, "In#10": 0.04, "In#9": 0.03}, "isotopes_in_r²SCAN": [{"change": "²⁶Mg in place of ²⁴Mg at Mg#1", "wavenumber_cm⁻¹": 205, "shift_cm⁻¹": -3.8}]}], "light_atoms_in_r²SCAN": [{"atom": "N#2", "neighbours_Å": {"Mg#1": 2.136, "In#3": 2.23, "In#4": 2.23, "In#5": 2.231}, "principal_axes": [{"axis": "0.24 0.57 0.79", "force_constant_eV/Å²": 10.0, "own_wavenumber_cm⁻¹": 441, "quartiles_cm⁻¹": [450, 450, 450]}, {"axis": "0.78 -0.59 0.19", "force_constant_eV/Å²": 10.0, "own_wavenumber_cm⁻¹": 441, "quartiles_cm⁻¹": [450, 450, 450]}, {"axis": "0.57 0.57 -0.59", "force_constant_eV/Å²": 9.36, "own_wavenumber_cm⁻¹": 426, "quartiles_cm⁻¹": [460, 460, 460]}]}, {"atom": "Mg#1", "neighbours_Å": {"N#2": 2.136, "P#7": 2.6, "P#6": 2.6, "P#8": 2.6}, "principal_axes": [{"axis": "-0.60 -0.56 0.57", "force_constant_eV/Å²": 7.46, "own_wavenumber_cm⁻¹": 291, "quartiles_cm⁻¹": [230, 230, 340]}, {"axis": "-0.20 0.79 0.57", "force_constant_eV/Å²": 5.34, "own_wavenumber_cm⁻¹": 246, "quartiles_cm⁻¹": [210, 210, 300]}, {"axis": "-0.78 0.23 -0.59", "force_constant_eV/Å²": 5.27, "own_wavenumber_cm⁻¹": 244, "quartiles_cm⁻¹": [210, 210, 300]}]}], "bonds_by_method_with_64_sites_and_one_k_point_Å": {"Mg#1–N#2": {"r²SCAN": 2.135, "HSE06": 2.143, "PBEsol": 2.135, "RPBE": 2.128}}, "host_crystal": {"primitive_cell_Å": ["2.9534 -2.9534 0.0000", "-2.9534 0.0000 -2.9533", "2.9534 2.9534 0.0000"], "supercell_matrices": {"64 sites": [[-2, -4, -2], [-2, 0, 2], [-2, 0, -2]]}}, "run_times": ["r²SCAN relaxation, force constants and local modes, in VASP, in the small cell, on a 2×2×2 k-mesh (64 atoms): 6,087 s on 32 vCPUs (AMD EPYC).", "r²SCAN relaxation and displacements, in VASP, in the small cell (64 atoms): 1,113 s on 16 vCPUs (AMD EPYC).", "HSE06 relaxation and displacements, in VASP, in the small cell (64 atoms): 2,741 s on 32 vCPUs (AMD EPYC).", "PBEsol relaxation and displacements, in VASP, in the small cell (64 atoms): 542 s on 16 vCPUs (AMD EPYC).", "RPBE relaxation and displacements, in VASP, in the small cell (64 atoms): 612 s on 16 vCPUs (Intel Xeon).", "r²SCAN single point at another spin, in VASP, in the small cell (64 atoms): 247 s on 16 vCPUs (Intel Xeon)."]}